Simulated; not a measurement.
{"series": "Diffusion of B along grain boundaries of W (bcc)", "what_changes": "the boundary", "about": "These values are gathered from the members' own records, and the series may have further members that aren't given here. A pair of members is compared in the methods that have both. The methods disagree on it if two put it in opposite orders, each by more than any stated margin, and it's otherwise too close to tell if one is within that margin. Signs are counted likewise. A percentage is null where the mean size is within the margin. Agreement between methods doesn't show that they're right.", "quantities": [{"quantity": "activation energy in the easiest direction, in eV", "methods_and_checks": ["r²SCAN forms and saddles in the DFT code, from a learned potential's search, with the other methods as single points on those structures, scaled to their own lattices. They're at 0 K, with one defect in a small periodic cell. Each activation energy counts from the lowest state in its own cell, so a boundary that binds the mover can have a higher one than the crystal and still carry more. H, B, C, N and O were made to travel only as interstitials. This sort missed its lab check, of activation energies in metals. Differences between guests in one metal were off by 0.41 eV, or 148% of their measured size. Differences between metals' self-diffusion were off by 0.50 eV, or 54% of their measured size. Most guests' measurements are of the triple product, which includes segregation, and were compared with the route's top over the guest in the perfect crystal. The median of three of our higher-energy boundaries stood for a polycrystal. Each was taken in its easiest direction, though a real polycrystal needs the harder ones too."], "members": [{"member": "Σ3 (112)[1-10] symmetric tilt boundary", "r²SCAN": 2.52, "PBEsol": 2.42, "RPBE": 2.33}, {"member": "Σ3 (110) twist boundary", "note": "For B as an interstitial, at the boundary: at its highest point along [1-12] the two sides have sheared by 0.5 Å, which one defect couldn't do to a wide boundary, so that barrier may depend on the cell's width.", "r²SCAN": 2.04, "PBEsol": 1.95, "RPBE": 1.9}, {"member": "Σ5 (310)[001] symmetric tilt boundary", "r²SCAN": 2.91, "PBEsol": 2.8, "RPBE": 2.67}, {"member": "Σ13 (510)[001] symmetric tilt boundary", "r²SCAN": 3.16, "PBEsol": 3.11, "RPBE": 2.9}, {"member": "Σ7 (321)[-111] symmetric tilt boundary", "r²SCAN": 0.89, "PBEsol": 0.88, "RPBE": 0.83}, {"member": "Σ13 (431)[-111] symmetric tilt boundary", "r²SCAN": 0.95, "PBEsol": 0.95, "RPBE": 0.9}, {"member": "Σ11 (332)[1-10] symmetric tilt boundary", "r²SCAN": 1.05, "PBEsol": 1.05, "RPBE": 1.0}, {"member": "Σ3 (111)[1-10] symmetric tilt boundary", "r²SCAN": 2.44, "PBEsol": 2.57, "RPBE": 2.32}, {"member": "Σ11 (113)[1-10] symmetric tilt boundary", "r²SCAN": 2.32, "PBEsol": 2.33, "RPBE": 2.2}, {"member": "Σ9 (114)[1-10] symmetric tilt boundary", "r²SCAN": 2.18, "PBEsol": 2.15, "RPBE": 2.04}, {"member": "Σ19 (116)[1-10] symmetric tilt boundary", "r²SCAN": 1.52, "PBEsol": 1.51, "RPBE": 1.4}, {"member": "Σ17 (530)[001] symmetric tilt boundary", "r²SCAN": 2.84, "PBEsol": 2.77, "RPBE": 2.55}, {"member": "Σ5 (210)[001] symmetric tilt boundary", "note": "For B as an interstitial, at the boundary: in this narrow cell it can travel through its periodic image, by a closed row of displaced atoms or by leaving a part of itself behind, which is no lone defect's route. Such forms, and the hops whose proposed paths do so, were set aside. For B as an interstitial, at the boundary: its highest hop along [001] moves 6 atoms at once, by 6.4 Å in all, in a cell only 7.1 Å wide, so its barrier may depend on that width.", "r²SCAN": 2.26, "PBEsol": 2.31, "RPBE": 2.23}, {"member": "Σ9 (221)[1-10] symmetric tilt boundary", "note": "For B as an interstitial, at the boundary: in this narrow cell it can travel through its periodic image, by a closed row of displaced atoms or by leaving a part of itself behind, which is no lone defect's route. Such forms, and the hops whose proposed paths do so, were set aside. ", "r²SCAN": 1.83, "PBEsol": 1.94, "RPBE": 1.81}, {"member": "Σ5 (001) twist boundary", "r²SCAN": 2.27, "PBEsol": 2.1, "RPBE": 1.99}], "agreement": {"margin": 0.05, "all methods": {"on_each_member's_sign": {"agree": 15, "disagree": 0}, "on_each_pair's_order": {"agree": 98, "disagree": 1, "too_close_to_tell": 6}}, "PBEsol against r²SCAN": {"on_each_member's_sign": {"agree": 15, "disagree": 0}, "on_each_pair's_order": {"agree": 98, "disagree": 1, "too_close_to_tell": 6}, "mean_difference": -0.0227, "mean_absolute_difference_as_percent_of_the_mean_size": 3.0, "mean_absolute_difference_in_changes_between_members_as_percent_of_their_mean_size": 11.4}, "RPBE against r²SCAN": {"on_each_member's_sign": {"agree": 15, "disagree": 0}, "on_each_pair's_order": {"agree": 100, "disagree": 0, "too_close_to_tell": 5}, "mean_difference": -0.141, "mean_absolute_difference_as_percent_of_the_mean_size": 6.8, "mean_absolute_difference_in_changes_between_members_as_percent_of_their_mean_size": 13.1}}}, {"quantity": "segregation energy of the lowest state, in eV (negative where it's bound)", "methods_and_checks": ["r²SCAN forms and saddles in the DFT code, from a learned potential's search, with the other methods as single points on those structures, scaled to their own lattices. They're at 0 K, with one defect in a small periodic cell. Each activation energy counts from the lowest state in its own cell, so a boundary that binds the mover can have a higher one than the crystal and still carry more. H, B, C, N and O were made to travel only as interstitials. This sort missed its lab check, of activation energies in metals. Differences between guests in one metal were off by 0.41 eV, or 148% of their measured size. Differences between metals' self-diffusion were off by 0.50 eV, or 54% of their measured size. Most guests' measurements are of the triple product, which includes segregation, and were compared with the route's top over the guest in the perfect crystal. The median of three of our higher-energy boundaries stood for a polycrystal. Each was taken in its easiest direction, though a real polycrystal needs the harder ones too."], "members": [{"member": "Σ3 (112)[1-10] symmetric tilt boundary", "r²SCAN": -1.69, "PBEsol": -1.64, "RPBE": -1.54}, {"member": "Σ3 (110) twist boundary", "note": "For B as an interstitial, at the boundary: at its highest point along [1-12] the two sides have sheared by 0.5 Å, which one defect couldn't do to a wide boundary, so that barrier may depend on the cell's width.", "r²SCAN": -1.65, "PBEsol": -1.58, "RPBE": -1.5}, {"member": "Σ5 (310)[001] symmetric tilt boundary", "r²SCAN": -4.26, "PBEsol": -4.24, "RPBE": -3.93}, {"member": "Σ13 (510)[001] symmetric tilt boundary", "r²SCAN": -4.8, "PBEsol": -4.68, "RPBE": -4.37}, {"member": "Σ7 (321)[-111] symmetric tilt boundary", "r²SCAN": -3.54, "PBEsol": -3.49, "RPBE": -3.22}, {"member": "Σ13 (431)[-111] symmetric tilt boundary", "r²SCAN": -3.3, "PBEsol": -3.23, "RPBE": -2.99}, {"member": "Σ11 (332)[1-10] symmetric tilt boundary", "r²SCAN": -2.97, "PBEsol": -2.93, "RPBE": -2.74}, {"member": "Σ3 (111)[1-10] symmetric tilt boundary", "r²SCAN": -3.57, "PBEsol": -3.51, "RPBE": -3.23}, {"member": "Σ11 (113)[1-10] symmetric tilt boundary", "r²SCAN": -4.47, "PBEsol": -4.42, "RPBE": -4.12}, {"member": "Σ9 (114)[1-10] symmetric tilt boundary", "r²SCAN": -4.22, "PBEsol": -4.15, "RPBE": -3.87}, {"member": "Σ19 (116)[1-10] symmetric tilt boundary", "r²SCAN": -4.13, "PBEsol": -4.04, "RPBE": -3.75}, {"member": "Σ17 (530)[001] symmetric tilt boundary", "r²SCAN": -3.97, "PBEsol": -3.86, "RPBE": -3.6}, {"member": "Σ5 (210)[001] symmetric tilt boundary", "note": "For B as an interstitial, at the boundary: in this narrow cell it can travel through its periodic image, by a closed row of displaced atoms or by leaving a part of itself behind, which is no lone defect's route. Such forms, and the hops whose proposed paths do so, were set aside. For B as an interstitial, at the boundary: its highest hop along [001] moves 6 atoms at once, by 6.4 Å in all, in a cell only 7.1 Å wide, so its barrier may depend on that width.", "r²SCAN": -4.2, "PBEsol": -4.16, "RPBE": -3.95}, {"member": "Σ9 (221)[1-10] symmetric tilt boundary", "note": "For B as an interstitial, at the boundary: in this narrow cell it can travel through its periodic image, by a closed row of displaced atoms or by leaving a part of itself behind, which is no lone defect's route. Such forms, and the hops whose proposed paths do so, were set aside. ", "r²SCAN": -3.47, "PBEsol": -3.55, "RPBE": -3.22}, {"member": "Σ5 (001) twist boundary", "r²SCAN": -4.51, "PBEsol": -4.32, "RPBE": -4.06}], "agreement": {"margin": 0.05, "all methods": {"on_each_member's_sign": {"agree": 15, "disagree": 0}, "on_each_pair's_order": {"agree": 97, "disagree": 1, "too_close_to_tell": 7}}, "PBEsol against r²SCAN": {"on_each_member's_sign": {"agree": 15, "disagree": 0}, "on_each_pair's_order": {"agree": 98, "disagree": 1, "too_close_to_tell": 6}, "mean_difference": 0.0633, "mean_absolute_difference_as_percent_of_the_mean_size": 2.0, "mean_absolute_difference_in_changes_between_members_as_percent_of_their_mean_size": 5.8}, "RPBE against r²SCAN": {"on_each_member's_sign": {"agree": 15, "disagree": 0}, "on_each_pair's_order": {"agree": 97, "disagree": 0, "too_close_to_tell": 8}, "mean_difference": 0.311, "mean_absolute_difference_as_percent_of_the_mean_size": 8.5, "mean_absolute_difference_in_changes_between_members_as_percent_of_their_mean_size": 9.9}}}, {"quantity": "activation energy in the easiest direction less the perfect crystal's, in eV", "methods_and_checks": ["r²SCAN forms and saddles in the DFT code, from a learned potential's search, with the other methods as single points on those structures, scaled to their own lattices. They're at 0 K, with one defect in a small periodic cell. Each activation energy counts from the lowest state in its own cell, so a boundary that binds the mover can have a higher one than the crystal and still carry more. H, B, C, N and O were made to travel only as interstitials. This sort missed its lab check, of activation energies in metals. Differences between guests in one metal were off by 0.41 eV, or 148% of their measured size. Differences between metals' self-diffusion were off by 0.50 eV, or 54% of their measured size. Most guests' measurements are of the triple product, which includes segregation, and were compared with the route's top over the guest in the perfect crystal. The median of three of our higher-energy boundaries stood for a polycrystal. Each was taken in its easiest direction, though a real polycrystal needs the harder ones too."], "members": [{"member": "Σ3 (112)[1-10] symmetric tilt boundary", "r²SCAN": 0.83, "PBEsol": 0.81, "RPBE": 0.77}, {"member": "Σ3 (110) twist boundary", "note": "For B as an interstitial, at the boundary: at its highest point along [1-12] the two sides have sheared by 0.5 Å, which one defect couldn't do to a wide boundary, so that barrier may depend on the cell's width.", "r²SCAN": 0.35, "PBEsol": 0.35, "RPBE": 0.33}, {"member": "Σ5 (310)[001] symmetric tilt boundary", "r²SCAN": 1.21, "PBEsol": 1.2, "RPBE": 1.1}, {"member": "Σ13 (510)[001] symmetric tilt boundary", "r²SCAN": 1.46, "PBEsol": 1.51, "RPBE": 1.33}, {"member": "Σ7 (321)[-111] symmetric tilt boundary", "r²SCAN": -0.81, "PBEsol": -0.72, "RPBE": -0.74}, {"member": "Σ13 (431)[-111] symmetric tilt boundary", "r²SCAN": -0.75, "PBEsol": -0.66, "RPBE": -0.67}, {"member": "Σ11 (332)[1-10] symmetric tilt boundary", "r²SCAN": -0.65, "PBEsol": -0.56, "RPBE": -0.57}, {"member": "Σ3 (111)[1-10] symmetric tilt boundary", "r²SCAN": 0.74, "PBEsol": 0.96, "RPBE": 0.75}, {"member": "Σ11 (113)[1-10] symmetric tilt boundary", "r²SCAN": 0.63, "PBEsol": 0.73, "RPBE": 0.63}, {"member": "Σ9 (114)[1-10] symmetric tilt boundary", "r²SCAN": 0.48, "PBEsol": 0.55, "RPBE": 0.48}, {"member": "Σ19 (116)[1-10] symmetric tilt boundary", "r²SCAN": -0.18, "PBEsol": -0.09, "RPBE": -0.17}, {"member": "Σ17 (530)[001] symmetric tilt boundary", "r²SCAN": 1.15, "PBEsol": 1.17, "RPBE": 0.99}, {"member": "Σ5 (210)[001] symmetric tilt boundary", "note": "For B as an interstitial, at the boundary: in this narrow cell it can travel through its periodic image, by a closed row of displaced atoms or by leaving a part of itself behind, which is no lone defect's route. Such forms, and the hops whose proposed paths do so, were set aside. For B as an interstitial, at the boundary: its highest hop along [001] moves 6 atoms at once, by 6.4 Å in all, in a cell only 7.1 Å wide, so its barrier may depend on that width.", "r²SCAN": 0.57, "PBEsol": 0.71, "RPBE": 0.67}, {"member": "Σ9 (221)[1-10] symmetric tilt boundary", "note": "For B as an interstitial, at the boundary: in this narrow cell it can travel through its periodic image, by a closed row of displaced atoms or by leaving a part of itself behind, which is no lone defect's route. Such forms, and the hops whose proposed paths do so, were set aside. ", "r²SCAN": 0.14, "PBEsol": 0.34, "RPBE": 0.25}, {"member": "Σ5 (001) twist boundary", "r²SCAN": 0.57, "PBEsol": 0.5, "RPBE": 0.43}], "agreement": {"margin": 0.05, "all methods": {"on_each_member's_sign": {"agree": 15, "disagree": 0}, "on_each_pair's_order": {"agree": 99, "disagree": 1, "too_close_to_tell": 5}}, "PBEsol against r²SCAN": {"on_each_member's_sign": {"agree": 15, "disagree": 0}, "on_each_pair's_order": {"agree": 99, "disagree": 1, "too_close_to_tell": 5}, "mean_difference": 0.0707, "mean_absolute_difference_as_percent_of_the_mean_size": 12.0, "mean_absolute_difference_in_changes_between_members_as_percent_of_their_mean_size": 11.1}, "RPBE against r²SCAN": {"on_each_member's_sign": {"agree": 15, "disagree": 0}, "on_each_pair's_order": {"agree": 101, "disagree": 0, "too_close_to_tell": 4}, "mean_difference": -0.0107, "mean_absolute_difference_as_percent_of_the_mean_size": 10.3, "mean_absolute_difference_in_changes_between_members_as_percent_of_their_mean_size": 13.0}}}, {"quantity": "activation energy of that mover's dilute flux in the easiest direction less the perfect crystal's, in eV (with the segregation energy counted)", "methods_and_checks": ["r²SCAN forms and saddles in the DFT code, from a learned potential's search, with the other methods as single points on those structures, scaled to their own lattices. They're at 0 K, with one defect in a small periodic cell. Each activation energy counts from the lowest state in its own cell, so a boundary that binds the mover can have a higher one than the crystal and still carry more. H, B, C, N and O were made to travel only as interstitials. This sort missed its lab check, of activation energies in metals. Differences between guests in one metal were off by 0.41 eV, or 148% of their measured size. Differences between metals' self-diffusion were off by 0.50 eV, or 54% of their measured size. Most guests' measurements are of the triple product, which includes segregation, and were compared with the route's top over the guest in the perfect crystal. The median of three of our higher-energy boundaries stood for a polycrystal. Each was taken in its easiest direction, though a real polycrystal needs the harder ones too."], "members": [{"member": "Σ3 (112)[1-10] symmetric tilt boundary", "r²SCAN": -0.87, "PBEsol": -0.82, "RPBE": -0.78}, {"member": "Σ3 (110) twist boundary", "note": "For B as an interstitial, at the boundary: at its highest point along [1-12] the two sides have sheared by 0.5 Å, which one defect couldn't do to a wide boundary, so that barrier may depend on the cell's width.", "r²SCAN": -1.3, "PBEsol": -1.23, "RPBE": -1.17}, {"member": "Σ5 (310)[001] symmetric tilt boundary", "r²SCAN": -3.05, "PBEsol": -3.05, "RPBE": -2.83}, {"member": "Σ13 (510)[001] symmetric tilt boundary", "r²SCAN": -3.35, "PBEsol": -3.17, "RPBE": -3.04}, {"member": "Σ7 (321)[-111] symmetric tilt boundary", "r²SCAN": -4.35, "PBEsol": -4.21, "RPBE": -3.95}, {"member": "Σ13 (431)[-111] symmetric tilt boundary", "r²SCAN": -4.06, "PBEsol": -3.89, "RPBE": -3.66}, {"member": "Σ11 (332)[1-10] symmetric tilt boundary", "r²SCAN": -3.62, "PBEsol": -3.49, "RPBE": -3.31}, {"member": "Σ3 (111)[1-10] symmetric tilt boundary", "r²SCAN": -2.83, "PBEsol": -2.54, "RPBE": -2.48}, {"member": "Σ11 (113)[1-10] symmetric tilt boundary", "r²SCAN": -3.85, "PBEsol": -3.7, "RPBE": -3.49}, {"member": "Σ9 (114)[1-10] symmetric tilt boundary", "r²SCAN": -3.74, "PBEsol": -3.6, "RPBE": -3.4}, {"member": "Σ19 (116)[1-10] symmetric tilt boundary", "r²SCAN": -4.31, "PBEsol": -4.13, "RPBE": -3.91}, {"member": "Σ17 (530)[001] symmetric tilt boundary", "r²SCAN": -2.82, "PBEsol": -2.69, "RPBE": -2.62}, {"member": "Σ5 (210)[001] symmetric tilt boundary", "note": "For B as an interstitial, at the boundary: in this narrow cell it can travel through its periodic image, by a closed row of displaced atoms or by leaving a part of itself behind, which is no lone defect's route. Such forms, and the hops whose proposed paths do so, were set aside. For B as an interstitial, at the boundary: its highest hop along [001] moves 6 atoms at once, by 6.4 Å in all, in a cell only 7.1 Å wide, so its barrier may depend on that width.", "r²SCAN": -3.63, "PBEsol": -3.45, "RPBE": -3.29}, {"member": "Σ9 (221)[1-10] symmetric tilt boundary", "note": "For B as an interstitial, at the boundary: in this narrow cell it can travel through its periodic image, by a closed row of displaced atoms or by leaving a part of itself behind, which is no lone defect's route. Such forms, and the hops whose proposed paths do so, were set aside. ", "r²SCAN": -3.33, "PBEsol": -3.21, "RPBE": -2.97}, {"member": "Σ5 (001) twist boundary", "r²SCAN": -3.94, "PBEsol": -3.82, "RPBE": -3.63}], "agreement": {"margin": 0.05, "all methods": {"on_each_member's_sign": {"agree": 15, "disagree": 0}, "on_each_pair's_order": {"agree": 100, "disagree": 0, "too_close_to_tell": 5}}, "PBEsol against r²SCAN": {"on_each_member's_sign": {"agree": 15, "disagree": 0}, "on_each_pair's_order": {"agree": 101, "disagree": 0, "too_close_to_tell": 4}, "mean_difference": 0.137, "mean_absolute_difference_as_percent_of_the_mean_size": 4.2, "mean_absolute_difference_in_changes_between_members_as_percent_of_their_mean_size": 6.7}, "RPBE against r²SCAN": {"on_each_member's_sign": {"agree": 15, "disagree": 0}, "on_each_pair's_order": {"agree": 100, "disagree": 0, "too_close_to_tell": 5}, "mean_difference": 0.301, "mean_absolute_difference_as_percent_of_the_mean_size": 9.2, "mean_absolute_difference_in_changes_between_members_as_percent_of_their_mean_size": 9.9}}}]}